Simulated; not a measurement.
{"material": "R-3c Al₂O₃(01-12) on C2/m MnPS₃(001)", "family": "junctions of semiconductors and insulators", "design": {"substrate": "MnPS3", "film": "Al2O3", "fit": 1}, "method": "One abrupt interface between two stoichiometric slabs in vacuum, at 0 K, with the film strained to the substrate. Indices are on the axes of each space group's standard setting. Each crystal was relaxed beforehand in r²SCAN+rVV10 in VASP. The learned potential PET-MAD ranked its faces and endings, and with D3 chose the arrangement, and but for magnetic metals and some other magnets set the film's thinning and inner displacements and each slab's far face, which DFT holds as they are. r²SCAN+rVV10 in our DFT code (PAW, 480 eV, dipole correction) relaxed up to 6 Å on each side of the interface, and the same atoms of each slab alone, for up to three pairs of endings. The values are those of the pair with the highest work of separation less the cost of its two cuts, which is the potential's less what the bare slabs gain in DFT. Band edges are those of the unstrained bulk crystals in HSE06, plus any spin–orbit shift from r²SCAN in VASP, lined up by the atoms' potentials in each slab's middle, and followed to the interface along any field there.", "check_against_measurements": {"summary": "The valence offsets were compared with published measurements on 103 pairs, whatever face was measured, and the conduction offsets on 40, many of them derived from measured gaps. They were 0.91 and 0.93 eV off (root mean square). Half of the valence offsets were within 0.38 eV, but 19 missed by over 1 eV, and the worst by 3.9 eV. Sorted afterwards, those with a face that is said to be made neutral by a partly filled plane, or with a warning of a field, did no better than predicting no change, and those with a gap of over 6 eV were about 1.2 eV off. The work and the dipole are unchecked. About a fifth of the library was added after this comparison: most of its magnets, ordered alloys and semimetals, every crystal of over 24 atoms, and those with Pr, Nd or a noble gas.", "properties": {"valence offset": {"bar": "missed, with a mean error in a change of 0.92 eV, against a bar of 0.35 and 1.76 for predicting no change", "least_change_taken_as_resolved": "0.95 eV"}, "conduction offset": {"bar": "missed, with a mean error in a change of 0.70 eV, against a bar of 0.35 and 1.42 for predicting no change", "least_change_taken_as_resolved": "0.95 eV"}}}, "known_limit": "Our DFT code often warns that a k-mesh, which is shifted off Γ, lacks the crystal's symmetry. For 107 bulk crystals with that warning, the HSE06 gaps were within 0.1 eV of VASP's. Its effect on the slabs is untested.", "warnings": ["HSE06 can miss a magnet's gap by over 1 eV. It makes those of iron(III)'s and chromium(III)'s oxides too wide, and those of manganese(II)'s compounds too narrow.", "Nothing tests how far the two crystals would react in time, or whether this interface could be grown. Other faces, endings or oxygen contents can give very different values."], "substrate": {"formula": "MnPS3", "space_group": "C2/m", "lattice_lengths_A": [6.027, 10.438, 6.794], "face": "(001)", "cells_in_the_ending": 1, "outer_planes_before_relaxing": "S₃, P at 0.5 Å, Mn₂ at 1.6 Å, P at 2.7 Å", "on_the_relaxed_bare_face": "each element's outermost atom lies at a depth of 0.0 Å for S, 0.5 Å for P and 1.6 Å for Mn", "space_group_note": "The group is that without the spins. The cell was relaxed in a magnetic order of lower symmetry.", "hse06_gap_eV": 2.99, "r2scan_rvv10_gap_without_spin_orbit_coupling_eV": 1.91, "spin_orbit_coupling_included": false, "bare_ionisation_energy_eV": 6.69, "bare_electron_affinity_eV": 3.7}, "film": {"formula": "Al2O3", "space_group": "R-3c", "lattice_lengths_A": [4.749, 4.749, 12.952], "face": "(01-12)", "cells_in_the_ending": 1, "outer_planes_before_relaxing": "O₂, Al₂ at 0.4 Å, O₂ at 1.1 Å, Al₂ at 1.8 Å", "on_the_relaxed_bare_face": "each element's outermost atom lies at a depth of 0.0 Å for O and 0.4 Å for Al", "note": "The lattice lengths are the unstrained crystal's, and the bare levels the strained film's.", "hse06_gap_eV": 8.2, "r2scan_rvv10_gap_without_spin_orbit_coupling_eV": 7.18, "spin_orbit_coupling_included": false, "bare_ionisation_energy_eV": 8.24, "bare_electron_affinity_eV": 0.04}, "fit": "4 cells of Al₂O₃(01-12) on 3 of MnPS₃(001), with [01-1-1] along [010], in 94.4 Å² and 290 atoms; the film is strained by +2.1% and −4.8% in the plane and +1.6% along its normal", "values": {"valence_offset_eV": -1.33, "conduction_offset_eV": 3.88, "work_of_separation_J_per_m2": 0.33, "shortest_distance_across_A": 2.97, "interface_dipole_eV": 0.23, "alignment": "straddling (type I), with the lower conduction edge in MnPS₃ and the higher valence edge in MnPS₃"}, "standard_errors": {}, "definitions": {"valence_offset_eV": "The film's valence edge less the substrate's.", "conduction_offset_eV": "The film's conduction edge less the substrate's.", "work_of_separation_J_per_m2": "The energy to part the interface into two relaxed slabs, with the film still strained.", "shortest_distance_across_A": "The shortest distance between an atom of the substrate and one of the film.", "interface_dipole_eV": "How far joining raises the film's levels against the substrate's, from where a common vacuum level puts them."}, "search": ["the learned potential PET-MAD, with D3's dispersion, relaxed 32 placings, and has a work of separation of 0.38 J/m² for this one", "MnPS₃ ends, before relaxing and in one cell of its face, in S₃, P at 0.5 Å, Mn₂ at 1.6 Å, P at 2.7 Å", "Al₂O₃ ends, before relaxing and in one cell of its face, in O₂, Al₂ at 0.4 Å, O₂ at 1.1 Å, Al₂ at 1.8 Å", "the potential has no spin, and was given Mg in place of Mn", "in the search, magnetic MnPS₃ kept its bulk's structure throughout"], "other_endings": [], "bonding": "shortest distance across 2.97 Å (O–S, the film's atom first); contacts within 1.17 times their covalent radii and 0.7 Å of both atoms' shortest: none", "magnetism": ["bulk MnPS₃ is antiferromagnetic, with 4.4 µB on Mn, which came lowest from 10 collinear starts in VASP's r²SCAN before it was relaxed, though another nearly ties with it; longer and non-collinear orders weren't tried, and the real crystal's may differ", "in our DFT code's spheres, which differ from VASP's, its magnetic atoms nearest the interface have 4.3 µB on Mn, against 4.3 µB on Mn at the bare face; inside the slab they have 4.3 µB on Mn", "MnPS₃'s cells are counted as magnetic ones, and its slab's moments needn't cancel", "with spins started as in the bulk, the joined cell has 0.0 µB, and its parts 0.0"], "moments_of_the_structures_atoms_bohr_magnetons": [0.0, -0.0, 0.0, 0.0, 4.33, -4.33, 0.0, -0.0, 0.0, 0.0, -0.0, -0.0, 0.0, 0.0, 4.33, -4.33, -0.0, -0.0, 0.0, 0.0, 0.0, -0.0, 0.0, -0.0, 4.31, -4.34, 0.0, 0.0, 0.0, -0.0, 0.0, -0.0, 0.0, 0.0, 4.33, -4.33, 0.0, -0.0, 0.0, 0.0, -0.0, -0.0, 0.0, -0.0, 4.33, -4.33, 0.0, -0.0, 0.0, 0.0, -0.0, 0.0, -0.0, -0.0, 4.32, -4.32, -0.0, -0.0, -0.0, -0.0, 0.0, -0.0, 0.0, 0.0, 4.33, -4.33, 0.0, -0.0, 0.0, 0.0, -0.0, -0.0, 0.0, -0.0, 4.33, -4.33, 0.0, -0.0, 0.0, 0.0, -0.0, -0.0, 0.0, 0.0, 4.34, -4.32, -0.0, -0.0, 0.0, 0.0, -0.0, -0.0, 0.0, 0.0, -0.0, -0.0, 0.0, 0.0, 0.0, -0.0, -0.0, -0.0, -0.0, -0.0, -0.0, 0.0, 0.0, 0.0, 0.0, 0.0, -0.0, -0.0, -0.0, -0.0, 0.0, -0.0, 0.0, 0.0, 0.0, 0.0, -0.0, -0.0, -0.0, 0.0, 0.0, -0.0, -0.0, 0.0, -0.0, -0.0, 0.0, 0.0, 0.0, -0.0, -0.0, 0.0, -0.0, 0.0, 0.0, 0.0, -0.0, -0.0, 0.0, 0.0, -0.0, -0.0, 0.0, 0.0, 0.0, 0.0, -0.0, -0.0, 0.0, -0.0, -0.0, -0.0, 0.0, 0.0, 0.0, 0.0, -0.0, -0.0, -0.0, -0.0, 0.0, -0.0, 0.0, 0.0, 0.0, 0.0, -0.0, -0.0, -0.0, 0.0, -0.0, -0.0, -0.0, 0.0, 0.0, 0.0, -0.0, -0.0, -0.0, -0.0, 0.0, -0.0, 0.0, 0.0, -0.0, -0.0, -0.0, -0.0, -0.0, 0.0, -0.0, -0.0, 0.0, 0.0, 0.0, 0.0, -0.0, -0.0, -0.0, -0.0, -0.0, -0.0, 0.0, 0.0, 0.0, 0.0, -0.0, -0.0, -0.0, -0.0, 0.0, -0.0, 0.0, 0.0, 0.0, 0.0, -0.0, -0.0, -0.0, -0.0, -0.0, -0.0, -0.0, 0.0, -0.0, 0.0, 0.0, -0.0, 0.0, 0.0, 0.0, -0.0, 0.0, 0.0, 0.0, 0.0, -0.0, -0.0, 0.0, 0.0, -0.0, -0.0, 0.0, 0.0, 0.0, 0.0, -0.0, -0.0, -0.0, 0.0, 0.0, -0.0, 0.0, 0.0, 0.0, 0.0, -0.0, -0.0, -0.0, -0.0, -0.0, -0.0, 0.0, 0.0, 0.0, 0.0, -0.0, -0.0, -0.0, 0.0, -0.0, -0.0, -0.0, 0.0, -0.0, 0.0, 0.0, -0.0, -0.0, 0.0, 0.0, -0.0, -0.0, 0.0, -0.0, 0.0], "structure": {"cell_A": [[0.0, 10.438, 0.0], [-9.041, 5.219, 0.0], [0.0, 0.0, 50.4]], "symbols": "S S S P Mn Mn P S S S S S S P Mn Mn P S S S S S S P Mn Mn P S S S S S S P Mn Mn P S S S S S S P Mn Mn P S S S S S S P Mn Mn P S S S S S S P Mn Mn P S S S S S S P Mn Mn P S S S S S S P Mn Mn P S S S O O Al Al O O Al Al O O O O Al Al O O Al Al O O O O Al Al O O Al Al O O O O Al Al O O Al Al O O O O Al Al O O Al Al O O O O Al Al O O Al Al O O O O Al Al O O Al Al O O O O Al Al O O Al Al O O O O Al Al O O Al Al O O O O Al Al O O Al Al O O O O Al Al O O Al Al O O O O Al Al O O Al Al O O O O Al Al O O Al Al O O O O Al Al O O Al Al O O O O Al Al O O Al Al O O O O Al Al O O Al Al O O O O Al Al O O Al Al O O O O Al Al O O Al Al O O O O Al Al O O Al Al O O O O Al Al O O Al Al O O", "substrate_atoms": 90, "positions_from_the_learned_potential_A": [[-9.02, 13.96, 7.57], [-3.0, 6.92, 7.57], [-8.95, 10.44, 7.58], [-6.99, 10.44, 8.09], [-3.98, 8.69, 9.19], [-0.96, 6.96, 9.19], [-0.96, 10.44, 10.29], [-5.03, 10.44, 10.8], [-7.97, 12.13, 10.81], [-1.94, 8.74, 10.81], [-4.02, 8.74, 14.07], [-1.01, 6.92, 14.07], [-6.96, 10.44, 14.08], [-1.98, 5.22, 14.59], [-1.99, 8.69, 15.69], [-8.01, 12.18, 15.69], [-5.0, 10.44, 16.78], [-3.04, 10.44, 17.29], [-2.97, 6.92, 17.3], [-8.99, 13.96, 17.3], [-2.03, 8.74, 20.56], [-8.06, 12.13, 20.56], [-1.96, 5.22, 20.57], [-9.04, 10.44, 21.08], [0.0, 8.69, 22.18], [-3.01, 6.96, 22.18], [-3.02, 10.44, 23.28], [-1.06, 10.44, 23.79], [-0.98, 6.92, 23.8], [-3.99, 8.74, 23.8], [-6.01, 8.74, 7.57], [-9.02, 6.92, 7.57], [-5.93, 5.22, 7.58], [-3.97, 5.22, 8.09], [-0.96, 3.48, 9.19], [-6.99, 6.96, 9.19], [-6.99, 10.44, 10.29], [-2.02, 5.22, 10.8], [-4.95, 6.92, 10.81], [-7.97, 8.74, 10.81], [-1.01, 3.52, 14.07], [-7.04, 6.92, 14.07], [-3.95, 5.22, 14.08], [-8.01, 5.22, 14.59], [-8.01, 8.69, 15.69], [-5.0, 6.96, 15.69], [-1.99, 5.22, 16.78], [-0.03, 5.22, 17.29], [-8.99, 6.92, 17.3], [-5.98, 8.74, 17.3], [-8.06, 8.74, 20.56], [-5.05, 6.92, 20.56], [-7.99, 5.22, 20.57], [-6.02, 5.22, 21.08], [-6.03, 8.69, 22.18], [0.0, 1.74, 22.18], [-0.0, 5.22, 23.28], [-7.08, 10.44, 23.79], [-7.01, 6.92, 23.8], [-0.98, 3.52, 23.8], [-3.0, 3.52, 7.57], [-6.01, 12.13, 7.57], [-2.92, 10.44, 7.58], [-0.96, 10.44, 8.09], [-6.99, 13.91, 9.19], [-3.98, 12.18, 9.19], [-3.98, 5.22, 10.29], [-8.04, 5.22, 10.8], [-1.94, 1.7, 10.81], [-4.95, 3.52, 10.81], [-7.04, 13.96, 14.07], [-4.02, 12.13, 14.07], [-0.93, 10.44, 14.08], [-5.0, 10.44, 14.59], [-5.0, 3.48, 15.69], [-1.99, 1.74, 15.69], [-8.02, 5.22, 16.78], [-6.06, 5.22, 17.29], [-5.98, 12.13, 17.3], [-2.97, 3.52, 17.3], [-5.05, 3.52, 20.56], [-2.03, 1.7, 20.56], [-4.97, 10.44, 20.57], [-3.01, 10.44, 21.08], [-3.01, 3.48, 22.18], [-6.03, 12.18, 22.18], [-6.03, 5.22, 23.28], [-4.07, 5.22, 23.79], [-3.99, 12.13, 23.8], [-7.01, 13.96, 23.8], [-1.9, 5.57, 42.83], [-2.72, 8.18, 42.83], [-3.32, 4.63, 42.41], [-1.3, 7.24, 42.41], [-0.31, 8.79, 41.85], [-8.82, 11.4, 41.85], [-1.15, 5.06, 41.08], [-7.99, 12.89, 41.08], [-2.73, 9.48, 40.65], [-1.89, 6.87, 40.65], [-8.66, 12.98, 39.34], [-0.47, 5.15, 39.34], [-1.19, 6.93, 38.97], [-3.43, 9.54, 38.97], [-2.58, 5.82, 38.24], [-2.03, 8.43, 38.24], [-7.95, 12.54, 37.51], [-1.19, 4.71, 37.51], [-0.48, 6.5, 37.16], [-8.66, 14.33, 37.16], [-1.88, 4.79, 35.8], [-2.74, 7.4, 35.8], [-3.45, 9.18, 35.44], [-1.17, 6.57, 35.44], [-0.32, 8.07, 34.71], [-8.81, 10.68, 34.71], [-1.17, 9.57, 33.98], [-7.97, 12.18, 33.98], [-2.74, 8.75, 33.63], [-1.88, 6.14, 33.63], [-8.66, 12.26, 32.27], [-0.48, 9.65, 32.27], [-1.19, 6.21, 31.92], [-3.43, 8.82, 31.92], [-2.58, 5.11, 31.2], [-2.03, 7.72, 31.21], [-7.95, 11.82, 30.47], [-1.19, 9.22, 30.46], [-0.48, 5.78, 30.09], [-8.66, 13.61, 30.1], [-1.88, 9.27, 28.79], [-2.74, 6.66, 28.78], [-3.46, 8.46, 28.36], [-1.16, 5.85, 28.35], [-0.32, 7.35, 27.59], [-8.82, 9.97, 27.57], [-1.29, 8.91, 27.02], [-7.84, 11.51, 27.03], [-2.71, 7.97, 26.62], [-1.9, 5.36, 26.61], [-1.9, 10.78, 42.83], [-2.72, 2.96, 42.83], [-3.32, 9.85, 42.41], [-1.3, 2.02, 42.41], [-0.31, 3.57, 41.85], [-8.82, 6.18, 41.85], [-1.15, 10.28, 41.08], [-7.99, 7.67, 41.08], [-2.73, 4.26, 40.65], [-1.89, 1.65, 40.65], [-8.66, 7.76, 39.34], [-0.47, 10.37, 39.34], [-1.19, 1.71, 38.97], [-3.43, 4.32, 38.97], [-2.58, 11.04, 38.24], [-2.03, 3.21, 38.24], [-7.95, 7.32, 37.51], [-1.19, 9.93, 37.51], [-0.48, 1.28, 37.16], [-8.66, 9.11, 37.16], [-1.88, 10.01, 35.8], [-2.74, 2.18, 35.8], [-3.45, 3.96, 35.44], [-1.17, 1.35, 35.44], [-0.32, 2.85, 34.71], [-8.81, 5.46, 34.71], [-1.17, 4.35, 33.98], [-7.97, 6.96, 33.98], [-2.74, 3.53, 33.63], [-1.88, 11.36, 33.63], [-8.66, 7.04, 32.27], [-0.48, 4.43, 32.27], [-1.19, 0.99, 31.92], [-3.43, 3.6, 31.92], [-2.58, 10.33, 31.21], [-2.03, 2.5, 31.21], [-7.95, 6.6, 30.46], [-1.19, 4.0, 30.46], [-0.48, 0.56, 30.09], [-8.66, 8.39, 30.09], [-1.87, 4.06, 28.77], [-2.73, 11.89, 28.79], [-3.45, 3.26, 28.35], [-1.16, 11.09, 28.35], [-0.31, 2.13, 27.57], [-8.83, 15.18, 27.57], [-1.28, 3.69, 26.96], [-7.84, 6.3, 27.0], [-2.73, 2.76, 26.63], [-1.92, 10.58, 26.64], [-6.42, 10.78, 42.83], [-7.24, 13.39, 42.83], [-7.84, 9.85, 42.41], [-5.82, 12.46, 42.41], [-4.83, 3.57, 41.85], [-4.3, 11.4, 41.85], [-5.67, 10.28, 41.08], [-3.47, 2.45, 41.08], [-7.25, 4.26, 40.65], [-6.41, 12.09, 40.65], [-4.14, 2.54, 39.34], [-4.99, 10.37, 39.34], [-5.71, 12.15, 38.97], [-7.95, 14.76, 38.97], [-7.1, 11.04, 38.24], [-6.55, 13.65, 38.24], [-3.43, 2.1, 37.51], [-5.71, 9.93, 37.51], [-5.0, 11.72, 37.16], [-4.14, 3.89, 37.16], [-6.4, 10.01, 35.8], [-7.26, 12.62, 35.8], [-7.97, 14.4, 35.44], [-5.69, 11.79, 35.44], [-4.84, 2.85, 34.71], [-4.29, 10.68, 34.71], [-5.69, 4.35, 33.98], [-3.45, 12.18, 33.98], [-7.26, 13.97, 33.63], [-6.4, 11.36, 33.63], [-4.14, 12.26, 32.27], [-5.0, 4.43, 32.27], [-5.71, 11.43, 31.92], [-7.95, 14.04, 31.92], [-7.11, 10.32, 31.21], [-6.55, 12.94, 31.21], [-3.43, 11.83, 30.46], [-5.71, 3.99, 30.46], [-5.0, 11.0, 30.1], [-4.14, 3.18, 30.09], [-6.41, 4.06, 28.79], [-7.26, 11.88, 28.8], [-7.99, 13.69, 28.36], [-5.67, 11.08, 28.37], [-4.84, 12.58, 27.6], [-4.3, 9.96, 27.6], [-5.81, 3.68, 27.03], [-3.35, 11.53, 27.01], [-7.24, 13.18, 26.65], [-6.4, 10.59, 26.66], [-6.42, 5.57, 42.83], [-7.24, 8.18, 42.83], [-7.84, 4.63, 42.41], [-5.82, 7.24, 42.41], [-4.83, 8.79, 41.85], [-4.3, 6.18, 41.85], [-5.67, 5.06, 41.08], [-3.47, 7.67, 41.08], [-7.25, 9.48, 40.65], [-6.41, 6.87, 40.65], [-4.14, 7.76, 39.34], [-4.99, 5.15, 39.34], [-5.71, 6.93, 38.97], [-7.95, 9.54, 38.97], [-7.1, 5.82, 38.24], [-6.55, 8.43, 38.24], [-3.43, 7.32, 37.51], [-5.71, 4.71, 37.51], [-5.0, 6.5, 37.16], [-4.14, 9.11, 37.16], [-6.4, 4.79, 35.8], [-7.26, 7.4, 35.8], [-7.97, 9.18, 35.44], [-5.69, 6.57, 35.44], [-4.84, 8.07, 34.71], [-4.29, 5.46, 34.71], [-5.69, 9.57, 33.98], [-3.45, 6.96, 33.98], [-7.26, 8.75, 33.63], [-6.4, 6.14, 33.63], [-4.14, 7.04, 32.27], [-5.0, 9.65, 32.27], [-5.71, 6.21, 31.92], [-7.95, 8.82, 31.92], [-7.1, 5.11, 31.21], [-6.56, 7.72, 31.21], [-3.43, 6.6, 30.46], [-5.71, 9.21, 30.47], [-5.0, 5.78, 30.09], [-4.14, 8.39, 30.09], [-6.4, 9.27, 28.8], [-7.26, 6.66, 28.78], [-7.99, 8.48, 28.35], [-5.67, 5.86, 28.36], [-4.83, 7.35, 27.58], [-4.3, 4.74, 27.59], [-5.8, 8.91, 27.02], [-3.33, 6.29, 26.99], [-7.23, 7.99, 26.63], [-6.41, 5.36, 26.62]], "relaxed_positions_A": [[-9.02, 13.96, 7.57], [-3.0, 6.92, 7.57], [-8.95, 10.44, 7.58], [-6.99, 10.44, 8.09], [-3.98, 8.69, 9.19], [-0.96, 6.96, 9.19], [-0.96, 10.44, 10.29], [-5.03, 10.44, 10.8], [-7.97, 12.13, 10.81], [-1.94, 8.74, 10.81], [-4.02, 8.74, 14.07], [-1.01, 6.92, 14.07], [-6.96, 10.44, 14.08], [-1.98, 5.22, 14.59], [-1.99, 8.69, 15.69], [-8.01, 12.18, 15.69], [-5.0, 10.44, 16.78], [-3.04, 10.44, 17.29], [-2.97, 6.92, 17.3], [-8.99, 13.96, 17.3], [-2.05, 8.74, 20.55], [-8.07, 12.13, 20.54], [-1.99, 5.21, 20.58], [-9.06, 10.43, 21.07], [0.01, 8.69, 22.14], [-3.01, 6.96, 22.19], [-3.01, 10.42, 23.28], [-1.02, 10.41, 23.74], [-0.97, 6.93, 23.79], [-4.02, 8.74, 23.8], [-6.01, 8.74, 7.57], [-9.02, 6.92, 7.57], [-5.93, 5.22, 7.58], [-3.97, 5.22, 8.09], [-0.96, 3.48, 9.19], [-6.99, 6.96, 9.19], [-6.99, 10.44, 10.29], [-2.02, 5.22, 10.8], [-4.95, 6.92, 10.81], [-7.97, 8.74, 10.81], [-1.01, 3.52, 14.07], [-7.04, 6.92, 14.07], [-3.95, 5.22, 14.08], [-8.01, 5.22, 14.59], [-8.01, 8.69, 15.69], [-5.0, 6.96, 15.69], [-1.99, 5.22, 16.78], [-0.03, 5.22, 17.29], [-8.99, 6.92, 17.3], [-5.98, 8.74, 17.3], [-8.07, 8.73, 20.54], [-5.03, 6.92, 20.55], [-7.97, 5.21, 20.54], [-6.0, 5.22, 21.07], [-6.04, 8.7, 22.15], [0.0, 1.73, 22.16], [0.0, 5.23, 23.26], [-7.08, 10.45, 23.76], [-7.03, 6.93, 23.76], [-0.96, 3.52, 23.83], [-3.0, 3.52, 7.57], [-6.01, 12.13, 7.57], [-2.92, 10.44, 7.58], [-0.96, 10.44, 8.09], [-6.99, 13.91, 9.19], [-3.98, 12.18, 9.19], [-3.98, 5.22, 10.29], [-8.04, 5.22, 10.8], [-1.94, 1.7, 10.81], [-4.95, 3.52, 10.81], [-7.04, 13.96, 14.07], [-4.02, 12.13, 14.07], [-0.93, 10.44, 14.08], [-5.0, 10.44, 14.59], [-5.0, 3.48, 15.69], [-1.99, 1.74, 15.69], [-8.02, 5.22, 16.78], [-6.06, 5.22, 17.29], [-5.98, 12.13, 17.3], [-2.97, 3.52, 17.3], [-5.02, 3.52, 20.57], [-2.04, 1.71, 20.58], [-4.98, 10.45, 20.56], [-3.02, 10.44, 21.08], [-3.01, 3.48, 22.22], [-6.04, 12.19, 22.16], [-6.04, 5.23, 23.27], [-4.08, 5.23, 23.84], [-3.99, 12.11, 23.84], [-7.0, 13.96, 23.76], [-1.9, 5.56, 42.84], [-2.72, 8.17, 42.84], [-3.32, 4.63, 42.42], [-1.3, 7.24, 42.42], [-0.31, 8.79, 41.86], [-8.82, 11.4, 41.86], [-1.15, 5.06, 41.08], [-7.99, 12.89, 41.08], [-2.73, 9.48, 40.66], [-1.88, 6.87, 40.66], [-8.66, 12.98, 39.35], [-0.47, 5.15, 39.35], [-1.19, 6.93, 38.98], [-3.43, 9.54, 38.98], [-2.58, 5.82, 38.25], [-2.03, 8.43, 38.25], [-7.95, 12.54, 37.52], [-1.19, 4.71, 37.52], [-0.48, 6.5, 37.17], [-8.66, 14.33, 37.16], [-1.88, 4.79, 35.8], [-2.74, 7.4, 35.8], [-3.45, 9.18, 35.45], [-1.17, 6.57, 35.45], [-0.32, 8.07, 34.72], [-8.81, 10.68, 34.72], [-1.17, 9.57, 33.99], [-7.97, 12.18, 33.99], [-2.74, 8.75, 33.64], [-1.88, 6.14, 33.64], [-8.66, 12.26, 32.28], [-0.48, 9.65, 32.28], [-1.19, 6.21, 31.92], [-3.43, 8.82, 31.93], [-2.58, 5.1, 31.2], [-2.03, 7.71, 31.2], [-7.95, 11.82, 30.48], [-1.19, 9.21, 30.47], [-0.48, 5.78, 30.09], [-8.66, 13.61, 30.1], [-1.88, 9.27, 28.79], [-2.74, 6.66, 28.78], [-3.46, 8.47, 28.36], [-1.16, 5.86, 28.36], [-0.32, 7.35, 27.6], [-8.82, 9.97, 27.58], [-1.29, 8.91, 27.02], [-7.84, 11.52, 27.04], [-2.71, 7.97, 26.61], [-1.9, 5.37, 26.61], [-1.9, 10.78, 42.84], [-2.72, 2.96, 42.84], [-3.32, 9.85, 42.42], [-1.3, 2.02, 42.42], [-0.31, 3.57, 41.86], [-8.82, 6.18, 41.86], [-1.15, 10.28, 41.08], [-7.99, 7.67, 41.08], [-2.73, 4.26, 40.66], [-1.88, 1.65, 40.66], [-8.66, 7.76, 39.35], [-0.47, 10.37, 39.35], [-1.19, 1.71, 38.98], [-3.43, 4.32, 38.98], [-2.58, 11.04, 38.25], [-2.03, 3.21, 38.25], [-7.95, 7.32, 37.52], [-1.19, 9.93, 37.52], [-0.48, 1.28, 37.17], [-8.66, 9.11, 37.16], [-1.88, 10.01, 35.8], [-2.74, 2.18, 35.8], [-3.45, 3.96, 35.45], [-1.17, 1.35, 35.45], [-0.32, 2.85, 34.72], [-8.81, 5.46, 34.72], [-1.17, 4.35, 33.99], [-7.97, 6.96, 33.99], [-2.74, 3.53, 33.64], [-1.88, 11.36, 33.64], [-8.66, 7.04, 32.28], [-0.48, 4.43, 32.28], [-1.19, 0.99, 31.92], [-3.43, 3.6, 31.93], [-2.58, 10.32, 31.2], [-2.03, 2.5, 31.2], [-7.95, 6.6, 30.47], [-1.19, 4.0, 30.47], [-0.47, 0.56, 30.09], [-8.66, 8.39, 30.09], [-1.87, 4.06, 28.78], [-2.73, 11.89, 28.79], [-3.45, 3.26, 28.36], [-1.16, 11.09, 28.36], [-0.31, 2.14, 27.58], [-8.83, 15.19, 27.58], [-1.29, 3.69, 26.98], [-7.84, 6.3, 27.02], [-2.73, 2.76, 26.62], [-1.92, 10.58, 26.63], [-6.42, 10.78, 42.84], [-7.24, 13.39, 42.84], [-7.84, 9.85, 42.42], [-5.82, 12.46, 42.42], [-4.83, 3.57, 41.86], [-4.3, 11.4, 41.86], [-5.67, 10.28, 41.08], [-3.47, 2.45, 41.08], [-7.25, 4.26, 40.66], [-6.41, 12.09, 40.66], [-4.14, 2.54, 39.35], [-4.99, 10.37, 39.35], [-5.71, 12.15, 38.98], [-7.95, 14.76, 38.98], [-7.1, 11.04, 38.25], [-6.55, 13.65, 38.25], [-3.43, 2.1, 37.52], [-5.71, 9.93, 37.52], [-5.0, 11.71, 37.17], [-4.14, 3.89, 37.16], [-6.4, 10.01, 35.8], [-7.26, 12.62, 35.8], [-7.97, 14.4, 35.45], [-5.69, 11.79, 35.45], [-4.84, 2.85, 34.72], [-4.29, 10.68, 34.72], [-5.69, 4.35, 33.99], [-3.45, 12.18, 33.99], [-7.26, 13.96, 33.64], [-6.4, 11.36, 33.64], [-4.14, 12.26, 32.28], [-5.0, 4.43, 32.28], [-5.71, 11.43, 31.92], [-7.95, 14.04, 31.93], [-7.1, 10.32, 31.21], [-6.55, 12.93, 31.21], [-3.43, 11.83, 30.47], [-5.71, 4.0, 30.47], [-4.99, 11.0, 30.1], [-4.14, 3.17, 30.09], [-6.41, 4.06, 28.79], [-7.25, 11.88, 28.8], [-7.99, 13.69, 28.37], [-5.67, 11.08, 28.38], [-4.84, 12.58, 27.6], [-4.3, 9.96, 27.61], [-5.81, 3.68, 27.03], [-3.34, 11.53, 27.02], [-7.24, 13.19, 26.64], [-6.4, 10.59, 26.65], [-6.42, 5.56, 42.84], [-7.24, 8.17, 42.84], [-7.84, 4.63, 42.42], [-5.82, 7.24, 42.42], [-4.83, 8.79, 41.86], [-4.3, 6.18, 41.86], [-5.67, 5.06, 41.08], [-3.47, 7.67, 41.08], [-7.25, 9.48, 40.66], [-6.41, 6.87, 40.66], [-4.14, 7.76, 39.35], [-4.99, 5.15, 39.35], [-5.71, 6.93, 38.98], [-7.95, 9.54, 38.98], [-7.1, 5.82, 38.25], [-6.55, 8.43, 38.25], [-3.43, 7.32, 37.52], [-5.71, 4.71, 37.52], [-5.0, 6.5, 37.17], [-4.14, 9.11, 37.16], [-6.4, 4.79, 35.8], [-7.26, 7.4, 35.8], [-7.97, 9.18, 35.45], [-5.69, 6.57, 35.45], [-4.84, 8.07, 34.72], [-4.29, 5.46, 34.72], [-5.69, 9.57, 33.99], [-3.45, 6.96, 33.99], [-7.26, 8.75, 33.64], [-6.4, 6.14, 33.64], [-4.14, 7.04, 32.28], [-5.0, 9.65, 32.28], [-5.71, 6.21, 31.92], [-7.95, 8.82, 31.93], [-7.1, 5.11, 31.2], [-6.55, 7.71, 31.2], [-3.43, 6.6, 30.47], [-5.71, 9.21, 30.48], [-5.0, 5.78, 30.09], [-4.14, 8.39, 30.09], [-6.4, 9.27, 28.8], [-7.25, 6.66, 28.78], [-7.99, 8.48, 28.36], [-5.67, 5.86, 28.36], [-4.83, 7.35, 27.58], [-4.3, 4.75, 27.6], [-5.8, 8.91, 27.03], [-3.33, 6.3, 27.0], [-7.23, 7.99, 26.63], [-6.42, 5.36, 26.6]], "largest_force_eV_per_A": 0.05}, "run_times": ["structure search with the learned potential PET-MAD and D3 (290 atoms): 1,247 s on 16 vCPUs (AMD EPYC).", "r²SCAN+rVV10 potentials and edges of a bulk crystal in our DFT code, 2 runs (10 atoms): 8 to 22 s each on 16 vCPUs (AMD EPYC).", "HSE06 band edges of a bulk crystal in our DFT code, 2 runs (10 atoms): 20 to 52 s each on 16 vCPUs (AMD EPYC, Intel Xeon).", "r²SCAN+rVV10 relaxation of a slab in our DFT code, 3 runs (90 to 290 atoms): 71 to 1,253 s each on 16 vCPUs (AMD EPYC).", "r²SCAN+rVV10 single point of a slab in our DFT code, 3 runs (90 to 290 atoms): 40 to 281 s each on 16 vCPUs (AMD EPYC, Intel Xeon)."]}